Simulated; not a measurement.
{"reaction": "IrCp + H2 → IrH2Cp", "what": "Oxidative addition in the gas: the metal inserts into the H–H bond of H2.", "abbreviations": {"Cp": "cyclopentadienyl, C5H5"}, "about": "One reaction of two uncharged molecules in the gas. The first is a precursor for atomic layer or chemical vapour deposition, a fragment of one or the product of its earlier exchanges, and the other a co-reactant, etchant, by-product or radical that it may meet. Such reactions run where doses overlap, and are only analogues of those on a surface. The reaction was listed by rule, so the same pair may react faster in another way, and its molecules may never have been made. Each is taken as a monomer, though some, such as BH3 and many of Al's, dimerise. Formulas show which atoms are joined, and no multiple bonds.", "method": {"program": "PySCF 2.15.1, in Gaussian basis sets with density fitting. Elements beyond Kr have scalar-relativistic core potentials, and lighter ones no relativity.", "search": "The learned potential OrbMol-v2 searched each molecule's shapes, conformers and spins. It sought the path from random guesses with the bonds half made, and by drawing the free molecules together, and followed each saddle down on both sides. Isomers of one complex are taken to interconvert freely.", "structures": "The lowest few forms of each molecule and the lowest path's saddles were relaxed in ωB97X-D3(BJ), in def2-TZVP with def2-SVP on C and H. So were that path's intermediates, and the reactants' complex and the deepest one where the potential binds them by over 34 kJ/mol, in one whole spin. That functional also gave the harmonic vibrations (by finite differences), the dipoles, the Mayer bond orders and the Hirshfeld charges, whose free atoms are spherical, spin-restricted Hartree–Fock ones.", "energies": "Single points on those structures in def2-TZVPD, with no counterpoise correction. ωB97M-V is the main method, and each molecule has the spin that is lowest in it. Open shells are unrestricted, and so is a singlet saddle, pair's complex or molecule with a partly filled d shell, where ωB97X-D3(BJ) finds that lower. Those states were tested for stability only in that functional, from which the others start. The d⁰ molecules of Cr, Ru and Os were tested too, unless a doubt says otherwise, but are taken as open shells only where all four functionals prefer that by 8 kJ/mol or more, since exact exchange favours it. Other singlet molecules are restricted and untested. r²SCAN has no exact exchange, and usually puts barriers too low. Spin–orbit coupling is left out, but for the levels of free O, OH and halogen atoms, which are from separate first-order PBE0 runs in our DFT code.", "CCSD(T)": "On restricted Hartree–Fock orbitals with a frozen core, in def2-TZVPP, plus MP2's change on going to def2-QZVPP. It isn't extrapolated to a complete basis. Transition metals' outer s and p shells, and the d shells of Ga to Br and In to I, are correlated in these valence bases with no counterpoise correction, which overbinds their saddles and complexes (by up to 26 kJ/mol, or 39%, in a few tests in MP2).", "thermal_terms": "Ideal gases at 1 bar, of rigid rotors with unscaled harmonic vibrations, each in one conformer. The entropy of modes under about 100 cm⁻¹ is damped by Grimme's formula. All the methods share these terms.", "rates": "Transition-state theory from the free reactants over each saddle, with Eckart's tunnelling. That is in series with their meeting, as hard spheres 5 Å across, and with the products' parting, by detailed balance with such a meeting (or for a single product, with its falling apart at kT/h). They're forward rates, in the limit of high pressure, with any complex in a steady state. An error of 10 kJ/mol changes one eightfold at 300 °C. The shared entropies' error can be tenfold too, and isn't in the spread."}, "known_errors": ["Against measurements on small molecules, ωB97M-V missed three of our five marks. Its reaction enthalpies are off by 7 kJ/mol on average (8%) in 27 cases with no transition metal, which passed, and by 20 (24%) in 14 with one, which missed. Its 16 rates of abstraction are off threefold on average, which passed. Its 12 other rates are off twentyfold, and their changes between like cases by 106%, which missed. The worst are its only two of transition metals: Ti(NMe2)4 with NH3 is ten million times too slow, for no known reason, and Fe(CO)4 with H2, which changes spin, 20,000 times too fast. Its 20 activation energies are off by 7 kJ/mol (42%), which missed. In that order CCSD(T), which lacks that Ti case, is off by 6%, 16%, elevenfold, eightfold and 21%. Four more cases have no calculated rate. Nearly all the rates are of silanes and germanes, and none is of Mo, W, Ru, Rh or Ir, nor of an exchange between centres, a silylation, an addition to an oxo or a transfer of O.", "In 47 random cases with a rate, most of them small, a separate search from other random starts gave one over ten times higher in 1 (2%), by 300,000 times, and over ten times lower in 2.", "DFT refines only the potential's lowest saddle for a stage, unless that fails. "], "molecules": {"IrCp": {"spin": "triplet", "other_spins_over_it_kJ_mol": {"singlet, as one determinant that mixes spins (⟨S²⟩ is 1.03 in ωB97M-V), so the pure spin's gap can be twice this": {"ωB97M-V": 25.5, "PW6B95-D3(BJ)": 26.3, "PBE0-D3(BJ)": 30.0, "r²SCAN-D4": 35.9}}, "charges_e": ["Ir +0.05"], "dipole_D": 0.71, "symmetry_number": 1}, "H2": {"spin": "singlet", "reacting_bonds": ["H–H 0.76 Å, order 1.00"], "dipole_D": 0.0, "symmetry_number": 2}, "IrH2Cp": {"spin": "singlet", "reacting_bonds": ["Ir–H 1.61 Å, order 0.92"], "charges_e": ["Ir +0.07"], "dipole_D": 3.31, "symmetry_number": 1}}, "the_parted_bond_in_the_product": "H–H 2.08 Å, order 0.02", "reaction_enthalpy_at_298_K_kJ_mol": {"ωB97M-V": -256.9, "PW6B95-D3(BJ)": -252.0, "PBE0-D3(BJ)": -258.8, "r²SCAN-D4": -258.4, "CCSD(T)": -272.5, "range": "20.5 kJ/mol, 8% of their mean size", "signs": "agree"}, "of_which_zero_point_kJ_mol": 19.2, "reaction_entropy_at_298_K_J_mol_K": -137.9, "ωB97M-V_reaction_free_energy_at_1_bar_kJ_mol": {"100 °C": -205.5, "200 °C": -191.7, "300 °C": -177.8, "400 °C": -163.8}, "paths": [{"whole_spin": "singlet", "tries": 224, "path": "The lowest that one search found. A lower one may exist.", "another_search": "Those tries were in two searches, of which the other gave a path that DFT didn't confirm whole.", "stages": [{"no_barrier": "On the potential the free reactants can fall together into the product with no barrier. ωB97X-D3(BJ) single points at 22 places on that approach, from +44 to -278 kJ/mol over those molecules in their lowest spins, show none over 4 kJ/mol, though one between two of them wouldn't show, and that functional and basis tend to bind more than ωB97M-V does."}]}, {"whole_spin": "triplet", "tries": 240, "path": "The lowest found. A lower one may exist.", "stages": [{"saddle_between": "the reactants' complex and the product, by descents in DFT", "imaginary_mode_cm-1": "74i", "enthalpy_over_the_free_reactants_at_298_K_kJ_mol": {"ωB97M-V": -1.5, "PW6B95-D3(BJ)": -1.8, "PBE0-D3(BJ)": -2.6, "r²SCAN-D4": -0.8, "CCSD(T)": 0.5, "range": "3.1 kJ/mol, of values near zero", "signs": "too near zero to tell"}, "of_which_zero_point_kJ_mol": 3.5, "entropy_at_298_K_J_mol_K": -73.5, "parting": ["H–H 0.76 Å, order 0.97"], "forming": ["Ir–H 3.76 Å, order 0.00", "Ir–H 3.00 Å, order 0.03"], "charge_on_the_first_reactants_atoms_e": 0.02, "spin_on_them": 1.96, "structure_Å": "Ir 0.00 0.00 0.00; C 0.17 0.42 2.06; H 1.09 0.77 2.55; C -0.87 1.26 1.50; H -0.88 2.35 1.47; C -1.95 0.40 1.10; H -2.89 0.72 0.65; C -1.58 -0.95 1.40; H -2.19 -1.83 1.20; C -0.28 -0.95 2.00; H 0.25 -1.82 2.38; H 1.13 3.45 -0.98; H 0.91 2.77 -0.71"}]}], "rates": {"whole_spin": "singlet", "no_saddle": "The methods enter only by the reaction's free energy, so their agreement says nothing of the rate's error.", "°C": [100, 200, 300, 400], "log10_rate_constant_cm3_per_molecule_and_s": {"hard spheres": [-8.8, -8.8, -8.7, -8.7]}, "ωB97M-V_log10_chance_per_collision": [0.0, 0.0, 0.0, 0.0], "ωB97M-V_limited_at_300_°C_by": "the reactants' meeting, so this is only a ceiling, and the need to line up can make the real rate far lower"}, "doubts": ["A single product has to lose its energy in collisions, so at a reactor's low pressure the rate can be far lower, or the product may fall apart in another way.", "An open 5d shell has strong spin–orbit coupling, which is left out, and can move these energies by tens of kJ/mol.", "Some of these results are doubtful; see the notes after them."], "notes_on_the_results": {"doubts": ["DFT didn't confirm the potential's lowest saddle for a stage of the triplet path, so the one given is from its next, which was up to 39 kJ/mol higher.", "The rate is the singlet path's, which the reactants in their lowest spins can reach only by a change of spin. That crossing wasn't calculated, and can make it far slower.", "The triplet path, which the reactants enter with no crossing, gives a log10 rate constant of -9.9 at 300 °C in ωB97M-V, which is what would remain if they never crossed on the way in."]}, "run_times": ["search over shapes, conformers and spins, with the learned potential OrbMol-v2, 3 runs (2 to 13 atoms): 12 to 47 s each on 4 vCPUs (Intel Xeon).", "ωB97X-D3(BJ) relaxations and vibrations, and single points in four functionals, in PySCF, 2 runs (11 to 13 atoms): 644 to 1,081 s each on 8 vCPUs (AMD EPYC).", "ωB97X-D3(BJ) relaxations and vibrations, and single points in four functionals, in PySCF (2 atoms): 8 s on 4 vCPUs (AMD EPYC).", "search for a reaction's path, with the learned potential OrbMol-v2, 4 runs (13 atoms): 167 to 440 s each on 16 vCPUs (AMD EPYC, Intel Xeon).", "ωB97X-D3(BJ) saddle search and vibrations, and single points in four functionals, in PySCF, 2 runs (13 atoms): 2,452 to 5,285 s each on 8 vCPUs (AMD EPYC).", "ωB97X-D3(BJ) single points along a path, in PySCF (13 atoms): 404 s on 8 vCPUs (AMD EPYC).", "CCSD(T) in a triple-zeta basis, and MP2 in that and a quadruple-zeta one, in PySCF (13 atoms): 5,840 s on 32 vCPUs (AMD EPYC).", "CCSD(T) in a triple-zeta basis, and MP2 in that and a quadruple-zeta one, in PySCF, 2 runs (11 to 13 atoms): 1,178 to 4,381 s each on 16 vCPUs (AMD EPYC).", "CCSD(T) in a triple-zeta basis, and MP2 in that and a quadruple-zeta one, in PySCF (2 atoms): 4 s on 4 vCPUs (AMD EPYC)."]}